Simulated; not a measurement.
{"formula": "Ba3LaPt2O9", "space_group": "C2/c", "property": "Bader charges", "method": {"name": "r²SCAN, with Bader's analysis of the density", "program": "our DFT code", "known_error": "In our tests on over 100 crystals, our DFT code's and VASP's mean charges of an element differed by 0.01 e in the median, and by about 0.3 e at most, in perchlorates, where our DFT code's match a calculation with all the electrons."}, "notes": ["Sites are numbered by element in the order of the structure's list, and are given only where an element's atoms differ by 0.05 e or more.", "A Bader charge is not an oxidation state: in a salt it's usually smaller, and in an alloy it also counts how the atoms share the space.", "Our own script averages the atoms' charges, and gives any maximum of the density on a bond between two like atoms of a non-metal or metalloid to those atoms.", "Electrons between the atoms, as in an electride, count as an atom's unless the density has a maximum there.", "The values leave out spin–orbit coupling.", "The remaining notes are on the crystal's structure and ground state.", "Without a U, r²SCAN can turn an insulating oxide or halide with moments into a metal.", "r²SCAN can give a metal moments that are too large, or that the real one lacks, and can choose the wrong order."], "caution": "The crystal's structure or ground state is in some doubt; see the notes after the results.", "values": {"mean_charges_e": {"Ba": 1.61, "La": 2.08, "Pt": 1.64, "O": -1.13}, "charges_of_unlike_sites_e": {"O1": -1.06, "O2": -1.18, "O3": -1.17, "O4": -1.04, "O5": -1.18}, "mean_basin_volumes_Å3": {"Ba": 24.0, "La": 17.2, "Pt": 12.0, "O": 13.7}}, "structure": {"cell": {"a": 5.999, "b": 10.293, "c": 15.336, "beta": 93.41}, "sites": [["Ba", "4e", 0, 0.0101, 0.25], ["Ba", "8f", 0.0137, 0.3343, 0.5957], ["La", "4a", 0, 0, 0], ["Pt", "8f", 0.0266, 0.3357, 0.1618], ["O", "4e", 0, 0.4858, 0.25], ["O", "8f", 0.0496, 0.177, 0.0919], ["O", "8f", 0.1802, 0.4091, 0.4299], ["O", "8f", 0.2183, 0.2634, 0.2656], ["O", "8f", 0.2176, 0.0895, 0.8948]], "relaxed_in": "r²SCAN", "starting_structure": "a guess, made by putting other elements into another crystal's structure, and relaxing or resizing it with learned potentials"}, "ground_state": {"method": "r²SCAN", "program": "our DFT code", "energy_above_hull_meV_per_atom": 1, "magnetic_order": "ferromagnetic", "kind_of_order_is_decided_in_this_method": false}, "notes_on_the_results": {"notes": ["The remaining notes are on the crystal's structure and ground state.", "The magnetic order is undecided, since a rougher run with opposed spins, which are slight within the atomic spheres, ended near or below parallel spins and wasn't followed up.", "The ground state's Fermi level lies about 0.2 eV below a gap of about 2.5 eV, with 2 holes between them for every 30 atoms.", "Spin–orbit coupling takes the ground state's largest spin moment from 0.17 to 0.11 μB."]}, "run_times": {"this_property": ["Our DFT code, r²SCAN single point with Bader charges (30 atoms, 243 k-points, spin-polarised): 2.7 min on 16 vCPUs (AMD EPYC)."]}}